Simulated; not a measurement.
{"material": "P4₂/mmc PtS(101) on F-43m LiAlSi(110)", "family": "junctions of semiconductors and insulators", "design": {"substrate": "LiAlSi", "film": "PtS", "fit": 1}, "method": "One abrupt interface between two stoichiometric slabs in vacuum, at 0 K, with the film strained to the substrate. Indices are on the axes of each space group's standard setting. Each crystal was relaxed beforehand in r²SCAN+rVV10 in VASP. The learned potential PET-MAD ranked its faces and endings, and with D3 chose the arrangement, and but for magnetic metals and some other magnets set the film's thinning and inner displacements and each slab's far face, which DFT holds as they are. r²SCAN+rVV10 in our DFT code (PAW, 480 eV, dipole correction) relaxed up to 6 Å on each side of the interface, and the same atoms of each slab alone, for up to three pairs of endings. The values are those of the pair with the highest work of separation less the cost of its two cuts, which is the potential's less what the bare slabs gain in DFT. Band edges are those of the unstrained bulk crystals in HSE06, plus any spin–orbit shift from r²SCAN in VASP, lined up by the atoms' potentials in each slab's middle, and followed to the interface along any field there.", "check_against_measurements": {"summary": "The valence offsets were compared with published measurements on 103 pairs, whatever face was measured, and the conduction offsets on 40, many of them derived from measured gaps. They were 0.91 and 0.93 eV off (root mean square). Half of the valence offsets were within 0.38 eV, but 19 missed by over 1 eV, and the worst by 3.9 eV. Sorted afterwards, those with a face that is said to be made neutral by a partly filled plane, or with a warning of a field, did no better than predicting no change, and those with a gap of over 6 eV were about 1.2 eV off. The work and the dipole are unchecked. About a fifth of the library was added after this comparison: most of its magnets, ordered alloys and semimetals, every crystal of over 24 atoms, and those with Pr, Nd or a noble gas.", "properties": {"valence offset": {"bar": "missed, with a mean error in a change of 0.92 eV, against a bar of 0.35 and 1.76 for predicting no change", "least_change_taken_as_resolved": "0.95 eV"}, "conduction offset": {"bar": "missed, with a mean error in a change of 0.70 eV, against a bar of 0.35 and 1.42 for predicting no change", "least_change_taken_as_resolved": "0.95 eV"}}}, "known_limit": "Our DFT code often warns that a k-mesh, which is shifted off Γ, lacks the crystal's symmetry. For 107 bulk crystals with that warning, the HSE06 gaps were within 0.1 eV of VASP's. Its effect on the slabs is untested.", "warnings": ["Nothing tests how far the two crystals would react in time, or whether this interface could be grown. Other faces, endings or oxygen contents can give very different values."], "substrate": {"formula": "LiAlSi", "space_group": "F-43m", "lattice_lengths_A": [5.909, 5.909, 5.909], "face": "(110)", "cells_in_the_ending": 1, "outer_planes_before_relaxing": "LiAlSi, LiAlSi at 2.1 Å", "on_the_relaxed_bare_face": "each element's outermost atom lies at a depth of 0.0 Å for Li, 0.3 Å for Si and 0.8 Å for Al", "hse06_gap_eV": 0.46, "r2scan_rvv10_gap_without_spin_orbit_coupling_eV": 0.27, "spin_orbit_coupling_included": false, "bare_ionisation_energy_eV": 4.06, "bare_electron_affinity_eV": 3.6}, "film": {"formula": "PtS", "space_group": "P4_2/mmc", "lattice_lengths_A": [3.476, 3.476, 6.121], "face": "(101)", "cells_in_the_ending": 1, "outer_planes_before_relaxing": "S, Pt₂ at 0.8 Å, S at 1.5 Å", "on_the_relaxed_bare_face": "each element's outermost atom lies at a depth of 0.0 Å for S and 0.7 Å for Pt", "note": "The lattice lengths are the unstrained crystal's, and the bare levels the strained film's.", "hse06_gap_eV": 1.57, "r2scan_rvv10_gap_without_spin_orbit_coupling_eV": 0.8, "spin_orbit_coupling_included": true, "bare_ionisation_energy_eV": 6.0, "bare_electron_affinity_eV": 4.43}, "fit": "3 cells of PtS(101) on 3 of LiAlSi(110), with [10-1] along [1-1-2], in 74.1 Å² and 195 atoms; the film is strained by +2.8% and −1.9% in the plane and −1.3% along its normal", "values": {"valence_offset_eV": -0.82, "conduction_offset_eV": 0.28, "work_of_separation_J_per_m2": 1.79, "shortest_distance_across_A": 2.26, "interface_dipole_eV": 1.11, "alignment": "straddling (type I), with the lower conduction edge in LiAlSi and the higher valence edge in LiAlSi"}, "standard_errors": {}, "definitions": {"valence_offset_eV": "The film's valence edge less the substrate's.", "conduction_offset_eV": "The film's conduction edge less the substrate's.", "work_of_separation_J_per_m2": "The energy to part the interface into two relaxed slabs, with the film still strained.", "shortest_distance_across_A": "The shortest distance between an atom of the substrate and one of the film.", "interface_dipole_eV": "How far joining raises the film's levels against the substrate's, from where a common vacuum level puts them."}, "search": ["the learned potential PET-MAD, with D3's dispersion, relaxed 32 placings, and has a work of separation of 2.10 J/m² for this one", "LiAlSi ends, before relaxing and in one cell of its face, in LiAlSi, LiAlSi at 2.1 Å", "PtS ends, before relaxing and in one cell of its face, in S, Pt₂ at 0.8 Å, S at 1.5 Å"], "other_endings": [], "bonding": "shortest distance across 2.26 Å (S–Si, the film's atom first); contacts within 1.17 times their covalent radii and 0.7 Å of both atoms' shortest: S–Si 1.4 per nm² at 2.26 Å, S–Al 2.7 per nm² at 2.34–2.40 Å, Pt–Si 2.7 per nm² at 2.45–2.54 Å, S–Li 2.7 per nm² at 2.49–2.69 Å, Pt–Al 2.7 per nm² at 2.51–2.80 Å, Pt–Li 8.1 per nm² at 2.55–3.02 Å", "structure": {"cell_A": [[4.178, 5.909, 0.0], [-8.356, 5.909, 0.0], [0.0, 0.0, 60.48]], "symbols": "Li Al Si Li Al Si Li Al Si Li Al Si Li Al Si Li Al Si Li Al Si Li Al Si Li Al Si Li Al Si Li Al Si Li Al Si Li Al Si Li Al Si Li Al Si Li Al Si Li Al Si Li Al Si Li Al Si Li Al Si Li Al Si Li Al Si Li Al Si Li Al Si Li Al Si Li Al Si Li Al Si Li Al Si Li Al Si Li Al Si Li Al Si Li Al Si Li Al Si S Pt Pt S S Pt Pt S S Pt Pt S S Pt Pt S S Pt Pt S S Pt Pt S S Pt Pt S S Pt Pt S S Pt Pt S S Pt Pt S S Pt Pt S S Pt Pt S S Pt Pt S S Pt Pt S S Pt Pt S S Pt Pt S S Pt Pt S S Pt Pt S S Pt Pt S S Pt Pt S S Pt Pt S S Pt Pt S S Pt Pt S S Pt Pt S", "substrate_atoms": 99, "positions_from_the_learned_potential_A": [[-4.18, 6.07, 7.71], [-4.18, 3.34, 8.5], [-6.27, 4.47, 7.97], [-2.09, 8.83, 10.17], [-6.26, 5.86, 10.07], [0.0, 7.34, 10.1], [-4.18, 5.91, 12.2], [-4.18, 8.87, 12.19], [-6.27, 4.44, 12.22], [-2.09, 8.86, 14.28], [-2.09, 5.91, 14.28], [-4.18, 7.39, 14.28], [-4.18, 5.91, 16.37], [-4.18, 8.86, 16.37], [-2.09, 10.34, 16.37], [-2.09, 8.86, 18.46], [-2.09, 5.91, 18.46], [-4.18, 7.39, 18.46], [-4.18, 5.91, 20.55], [-0.0, 8.86, 20.55], [-2.09, 10.34, 20.55], [-2.09, 8.86, 22.64], [-6.27, 5.91, 22.64], [-0.0, 7.39, 22.64], [-4.21, 5.86, 24.69], [-4.19, 8.84, 24.71], [-2.12, 10.32, 24.74], [-2.12, 8.78, 26.8], [-2.11, 5.94, 26.76], [-4.24, 7.3, 26.72], [-4.32, 5.86, 28.9], [-4.24, 8.88, 28.66], [-2.13, 10.09, 28.93], [0.0, 0.16, 7.71], [-4.18, 9.25, 8.5], [2.09, 4.47, 7.97], [-6.27, 8.83, 10.17], [2.09, 5.86, 10.07], [-4.17, 7.34, 10.1], [0.0, 0.01, 12.2], [0.0, 2.97, 12.19], [2.09, 4.44, 12.22], [2.09, 2.95, 14.28], [-6.27, 5.91, 14.28], [0.0, 1.48, 14.28], [4.18, 5.91, 16.37], [0.0, 2.95, 16.37], [2.09, 4.43, 16.37], [2.09, 2.95, 18.46], [-6.27, 5.91, 18.46], [0.0, 1.48, 18.46], [0.0, 0.0, 20.55], [-4.18, 8.86, 20.55], [2.09, 4.43, 20.55], [2.09, 2.95, 22.64], [2.09, 5.91, 22.64], [-4.18, 7.39, 22.64], [-8.32, 5.94, 24.73], [0.03, 2.97, 24.73], [2.11, 4.46, 24.68], [-6.21, 8.89, 26.72], [-6.35, 5.83, 26.92], [0.05, 1.5, 26.8], [-8.14, 5.93, 29.71], [0.15, 3.35, 28.47], [2.31, 4.63, 28.67], [0.0, 6.07, 7.71], [0.0, 3.34, 8.5], [-2.09, 4.47, 7.97], [-2.09, 2.92, 10.17], [-2.08, 5.86, 10.07], [0.0, 1.43, 10.1], [0.0, 5.91, 12.2], [-4.18, 2.97, 12.19], [-2.09, 4.44, 12.22], [-2.09, 2.95, 14.28], [2.09, 5.91, 14.28], [0.0, 7.39, 14.28], [-0.0, 5.91, 16.37], [0.0, 8.86, 16.37], [-2.09, 4.43, 16.37], [-2.09, 2.95, 18.46], [2.09, 5.91, 18.46], [0.0, 7.39, 18.46], [0.0, 5.91, 20.55], [-0.0, 2.95, 20.55], [-2.09, 4.43, 20.55], [-2.09, 2.95, 22.64], [-2.09, 5.91, 22.64], [-0.0, 1.48, 22.64], [-0.0, 5.91, 24.72], [-0.01, 8.85, 24.74], [-2.09, 4.43, 24.7], [-2.12, 2.89, 26.75], [2.13, 6.02, 26.71], [-0.01, 7.37, 26.8], [0.36, 6.14, 29.18], [-0.05, 8.78, 28.97], [-2.1, 4.42, 28.71], [2.15, 5.36, 52.77], [1.55, 7.46, 52.02], [0.92, 3.62, 52.01], [-0.4, 1.75, 51.42], [1.15, 3.95, 49.8], [0.57, 6.08, 49.13], [-0.13, 2.13, 49.14], [2.77, 6.24, 48.42], [0.13, 2.5, 46.87], [-0.45, 4.63, 46.15], [3.03, 6.6, 46.15], [1.75, 4.79, 45.44], [-0.89, 1.06, 43.88], [-1.47, 3.19, 43.17], [2.01, 5.16, 43.17], [0.73, 3.35, 42.46], [2.27, 5.53, 40.9], [1.69, 7.66, 40.18], [0.99, 3.72, 40.18], [-0.29, 1.91, 39.47], [1.25, 4.09, 37.91], [0.67, 6.22, 37.2], [-0.03, 2.28, 37.2], [2.87, 6.37, 36.49], [0.24, 2.63, 34.92], [-0.37, 4.75, 34.18], [-1.05, 0.79, 34.21], [1.84, 4.93, 33.46], [-0.76, 1.16, 31.93], [-1.33, 3.38, 31.52], [2.14, 5.22, 31.05], [0.79, 3.43, 30.7], [-0.63, 7.33, 52.77], [-1.24, 9.43, 52.02], [-1.86, 5.59, 52.01], [-3.18, 3.72, 51.42], [-1.63, 5.92, 49.8], [-2.22, 8.04, 49.13], [-2.92, 4.1, 49.14], [-0.02, 8.21, 48.42], [-2.65, 4.47, 46.87], [-3.24, 6.6, 46.15], [0.24, 8.57, 46.15], [-1.04, 6.76, 45.44], [-3.67, 3.03, 43.88], [-4.26, 5.16, 43.17], [-0.78, 7.13, 43.17], [-2.06, 5.32, 42.46], [-0.51, 7.5, 40.9], [-1.1, 9.63, 40.18], [-1.8, 5.69, 40.18], [-3.08, 3.88, 39.47], [-1.53, 6.06, 37.91], [-2.12, 8.18, 37.2], [-2.82, 4.25, 37.2], [0.08, 8.34, 36.49], [-2.56, 4.63, 34.94], [-3.13, 6.76, 34.19], [-3.87, 2.81, 34.24], [-0.93, 6.9, 33.48], [-3.56, 3.27, 32.02], [-4.0, 5.46, 31.44], [-0.58, 7.5, 31.06], [-1.81, 5.55, 30.62], [-3.42, 9.3, 52.77], [-4.02, 11.4, 52.02], [-4.65, 7.56, 52.01], [-5.97, 5.69, 51.42], [-4.42, 7.89, 49.8], [-5.0, 10.01, 49.13], [-5.7, 6.07, 49.14], [-2.8, 10.17, 48.42], [-5.44, 6.44, 46.87], [-6.02, 8.57, 46.15], [-2.55, 10.54, 46.15], [-3.83, 8.73, 45.44], [-6.46, 5.0, 43.88], [-7.04, 7.13, 43.17], [-3.56, 9.1, 43.17], [-4.84, 7.29, 42.46], [-3.3, 9.47, 40.9], [-3.88, 11.6, 40.18], [-4.58, 7.66, 40.18], [-5.86, 5.84, 39.47], [-4.32, 8.03, 37.91], [-4.9, 10.15, 37.2], [-5.6, 6.22, 37.2], [-2.7, 10.31, 36.49], [-5.32, 6.61, 34.94], [-5.92, 8.72, 34.18], [-6.59, 4.78, 34.25], [-3.69, 8.9, 33.46], [-6.2, 5.23, 32.05], [-6.83, 7.34, 31.44], [-3.21, 9.42, 31.12], [-4.63, 7.59, 30.61]], "relaxed_positions_A": [[-4.18, 6.07, 7.71], [-4.18, 3.34, 8.5], [-6.27, 4.47, 7.97], [-2.09, 8.83, 10.17], [-6.26, 5.86, 10.07], [0.0, 7.34, 10.1], [-4.18, 5.91, 12.2], [-4.18, 8.87, 12.19], [-6.27, 4.44, 12.22], [-2.09, 8.86, 14.28], [-2.09, 5.91, 14.28], [-4.18, 7.39, 14.28], [-4.18, 5.91, 16.37], [-4.18, 8.86, 16.37], [-2.09, 10.34, 16.37], [-2.09, 8.86, 18.46], [-2.09, 5.91, 18.46], [-4.18, 7.39, 18.46], [-4.18, 5.91, 20.55], [0.0, 8.86, 20.55], [-2.09, 10.34, 20.55], [-2.09, 8.86, 22.64], [-6.27, 5.91, 22.64], [0.0, 7.39, 22.64], [-4.21, 5.84, 24.66], [-4.2, 8.84, 24.7], [-2.12, 10.3, 24.76], [-2.14, 8.74, 26.79], [-2.12, 5.92, 26.77], [-4.26, 7.26, 26.72], [-4.34, 5.83, 28.9], [-4.22, 8.85, 28.62], [-2.15, 10.06, 28.95], [0.0, 0.16, 7.71], [-4.18, 9.25, 8.5], [2.09, 4.47, 7.97], [-6.27, 8.83, 10.17], [2.09, 5.86, 10.07], [-4.17, 7.34, 10.1], [0.0, 0.01, 12.2], [0.0, 2.97, 12.19], [2.09, 4.44, 12.22], [2.09, 2.95, 14.28], [-6.27, 5.91, 14.28], [0.0, 1.48, 14.28], [4.18, 5.91, 16.37], [0.0, 2.95, 16.37], [2.09, 4.43, 16.37], [2.09, 2.95, 18.46], [-6.27, 5.91, 18.46], [0.0, 1.48, 18.46], [0.0, 0.0, 20.55], [-4.18, 8.86, 20.55], [2.09, 4.43, 20.55], [2.09, 2.95, 22.64], [2.09, 5.91, 22.64], [-4.18, 7.39, 22.64], [-8.31, 5.93, 24.71], [0.03, 2.98, 24.72], [2.12, 4.47, 24.7], [-6.21, 8.85, 26.7], [-6.37, 5.81, 26.91], [0.04, 1.5, 26.81], [-8.13, 5.99, 29.58], [0.16, 3.32, 28.47], [2.33, 4.62, 28.7], [0.0, 6.07, 7.71], [0.0, 3.34, 8.5], [-2.09, 4.47, 7.97], [-2.09, 2.92, 10.17], [-2.08, 5.86, 10.07], [0.0, 1.43, 10.1], [0.0, 5.91, 12.2], [-4.18, 2.97, 12.19], [-2.09, 4.44, 12.22], [-2.09, 2.95, 14.28], [2.09, 5.91, 14.28], [0.0, 7.39, 14.28], [0.0, 5.91, 16.37], [0.0, 8.86, 16.37], [-2.09, 4.43, 16.37], [-2.09, 2.95, 18.46], [2.09, 5.91, 18.46], [0.0, 7.39, 18.46], [0.0, 5.91, 20.55], [0.0, 2.95, 20.55], [-2.09, 4.43, 20.55], [-2.09, 2.95, 22.64], [-2.09, 5.91, 22.64], [0.0, 1.48, 22.64], [-0.0, 5.9, 24.72], [-0.02, 8.85, 24.74], [-2.08, 4.42, 24.71], [-2.12, 2.87, 26.71], [2.13, 6.02, 26.72], [-0.01, 7.37, 26.81], [0.33, 6.11, 29.13], [-0.06, 8.76, 28.98], [-2.09, 4.38, 28.75], [2.16, 5.4, 52.83], [1.56, 7.5, 52.08], [0.93, 3.66, 52.07], [-0.39, 1.79, 51.48], [1.16, 3.98, 49.86], [0.58, 6.11, 49.19], [-0.12, 2.17, 49.2], [2.78, 6.27, 48.48], [0.14, 2.54, 46.93], [-0.44, 4.67, 46.21], [3.04, 6.64, 46.21], [1.76, 4.83, 45.5], [-0.88, 1.1, 43.94], [-1.46, 3.23, 43.23], [2.02, 5.2, 43.23], [0.74, 3.38, 42.52], [2.28, 5.57, 40.96], [1.7, 7.69, 40.24], [1.0, 3.76, 40.25], [-0.28, 1.94, 39.53], [1.26, 4.13, 37.98], [0.68, 6.25, 37.26], [-0.02, 2.32, 37.26], [2.88, 6.41, 36.55], [0.25, 2.66, 34.98], [-0.34, 4.8, 34.29], [-1.03, 0.81, 34.26], [1.84, 4.96, 33.52], [-0.76, 1.17, 31.98], [-1.31, 3.41, 31.58], [2.12, 5.2, 31.08], [0.79, 3.43, 30.73], [-0.62, 7.37, 52.83], [-1.23, 9.47, 52.08], [-1.85, 5.63, 52.07], [-3.17, 3.76, 51.48], [-1.62, 5.95, 49.86], [-2.21, 8.08, 49.19], [-2.91, 4.14, 49.2], [-0.01, 8.24, 48.48], [-2.64, 4.51, 46.93], [-3.23, 6.64, 46.21], [0.25, 8.61, 46.21], [-1.03, 6.8, 45.5], [-3.66, 3.07, 43.94], [-4.25, 5.2, 43.23], [-0.77, 7.17, 43.23], [-2.05, 5.35, 42.52], [-0.5, 7.54, 40.96], [-1.09, 9.66, 40.24], [-1.79, 5.73, 40.25], [-3.07, 3.91, 39.53], [-1.52, 6.1, 37.98], [-2.11, 8.22, 37.26], [-2.81, 4.29, 37.26], [0.09, 8.38, 36.55], [-2.55, 4.66, 35.0], [-3.12, 6.79, 34.29], [-3.86, 2.84, 34.28], [-0.93, 6.92, 33.55], [-3.54, 3.27, 32.06], [-4.0, 5.47, 31.48], [-0.54, 7.48, 31.1], [-1.81, 5.55, 30.66], [-3.41, 9.34, 52.83], [-4.01, 11.44, 52.08], [-4.64, 7.6, 52.07], [-5.96, 5.73, 51.48], [-4.41, 7.92, 49.86], [-4.99, 10.05, 49.19], [-5.69, 6.11, 49.2], [-2.79, 10.21, 48.48], [-5.43, 6.48, 46.93], [-6.01, 8.61, 46.21], [-2.53, 10.58, 46.21], [-3.81, 8.76, 45.5], [-6.45, 5.04, 43.94], [-7.03, 7.17, 43.23], [-3.55, 9.14, 43.23], [-4.83, 7.32, 42.52], [-3.29, 9.51, 40.96], [-3.87, 11.63, 40.24], [-4.57, 7.7, 40.25], [-5.85, 5.88, 39.53], [-4.31, 8.07, 37.98], [-4.89, 10.19, 37.26], [-5.59, 6.26, 37.26], [-2.69, 10.35, 36.55], [-5.32, 6.64, 35.0], [-5.91, 8.75, 34.26], [-6.58, 4.81, 34.29], [-3.69, 8.92, 33.52], [-6.2, 5.23, 32.08], [-6.84, 7.34, 31.46], [-3.22, 9.44, 31.17], [-4.62, 7.59, 30.63]], "largest_force_eV_per_A": 0.02}, "run_times": ["structure search with the learned potential PET-MAD and D3 (195 atoms): 477 s on 16 vCPUs (AMD EPYC).", "r²SCAN+rVV10 potentials and edges of a bulk crystal in our DFT code, 2 runs (3 to 4 atoms): 8 to 9 s each on 16 vCPUs (Intel Xeon).", "HSE06 band edges of a bulk crystal in our DFT code, 2 runs (3 to 4 atoms): 5 to 8 s each on 16 vCPUs (AMD EPYC, Intel Xeon).", "r²SCAN+rVV10 relaxation of a slab in our DFT code, 3 runs (96 to 195 atoms): 47 to 491 s each on 16 vCPUs (Intel Xeon).", "r²SCAN+rVV10 single point of a slab in our DFT code, 3 runs (96 to 195 atoms): 19 to 390 s each on 16 vCPUs (AMD EPYC, Intel Xeon)."]}